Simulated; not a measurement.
{"material": "Pm-3m CuAu₃(100) on P6₃/mmc K₃Sb(10-11)", "family": "metals on semiconductors and insulators", "design": {"substrate": "K3Sb", "film": "CuAu3", "fit": 1}, "method": "One abrupt interface between two stoichiometric slabs in vacuum, at 0 K, with the film strained to the substrate. Indices are on the axes of each space group's standard setting. Each crystal was relaxed beforehand in r²SCAN+rVV10 in VASP. The learned potential PET-MAD ranked its faces and endings, and with D3 chose the arrangement, and but for magnetic metals and some other magnets set the film's thinning and inner displacements and each slab's far face, which DFT holds as they are. r²SCAN+rVV10 in our DFT code (PAW, 480 eV, dipole correction) relaxed up to 6 Å on each side of the interface, and the same atoms of each slab alone, for up to three pairs of endings. The values are those of the pair with the highest work of separation less the cost of its two cuts, which is the potential's less what the bare slabs gain in DFT. Band edges are those of the unstrained bulk crystals in HSE06, plus any spin–orbit shift from r²SCAN in VASP, lined up by the atoms' potentials in each slab's middle, and followed to the interface along any field there.", "check_against_measurements": {"summary": "The barriers were compared with published measurements on 249 pairs, whatever face was measured and with a pair's two barriers related by its measured gap, and were 0.45 eV off for electrons and 0.53 for holes (root mean square), with the largest misses on wide gaps. Their differences between two substrates under one metal beat predicting none, though for electrons only narrowly without the gaps of over 5 eV, but those between two metals on one substrate didn't: they were 0.44 eV off against 0.38, though 70% of those measured at 0.2 eV or more had the right sign. The works were compared with those of 62 pairs, mostly from liquid drops on ceramics or glass and then raised by 28% (the median by which the solid metals' calculated surface energies exceed their liquids' measured surface tensions), and were 0.76 J/m² too high on average, most of all on nitrides, SiC and diamond, and their differences were worse than predicting none (1.04 against 0.54 J/m²). The dipole is unchecked. Where two metals' barriers were calculated to differ by 0.65 eV or more, the measured difference was typically a third of that, so a ranking of metals is the calculation's, and may not hold in real contacts. The 25 electron barriers that were calculated at 0.6 eV or less, with 1.5 eV or more for holes, were 0.5 eV too low on average. About a fifth of the library was added after this comparison: most of its magnets, ordered alloys and semimetals, every crystal of over 24 atoms, and those with Pr, Nd or a noble gas. Eleven electron barriers with those metals, seven of them Cr's, were then 0.77 eV off, or 0.43 without Cr on BN, which was 2.2 eV too low. Three more were stopped unfinished.", "properties": {"electron barrier": {"bar": "missed, with an error in a change of substrate of 0.63 eV, against a bar of 0.40 and 1.31 for predicting no change", "least_change_taken_as_resolved": "0.65 eV"}, "hole barrier": {"bar": "missed, with an error in a change of substrate of 0.80 eV, against a bar of 0.40 and 1.71 for predicting no change", "least_change_taken_as_resolved": "0.8 eV"}}, "failed": {"a barrier's change between two metals on one substrate": "an error of 0.44 eV, against a bar of 0.40 and 0.38 for predicting no change", "work of separation": "an error in a change of 1.04 J/m², against a bar of 0.45 and 0.54 for predicting no change"}}, "known_limit": "Against measurements of liquid metals on crystals with a gap, this method's works of separation did worse than predicting no change. They are those of ideal, clean faces, and can be many times the measured ones, above all on diamond, SiC and nitrides.", "warnings": ["Nothing tests how far the two crystals would react in time, or whether this interface could be grown. Other faces, endings or oxygen contents can give very different values."], "caution": "Some of these results are doubtful; see the notes after them.", "substrate": {"formula": "K3Sb", "space_group": "P6_3/mmc", "lattice_lengths_A": [6.03, 6.03, 10.693], "face": "(10-11)", "cells_in_the_ending": 1, "outer_planes_before_relaxing": "K, K₂ at 0.8 Å, Sb at 1.6 Å, Sb at 2.3 Å", "on_the_relaxed_bare_face": "each element's outermost atom lies at a depth of 0.0 Å for K and 1.4 Å for Sb", "hse06_gap_eV": 0.87, "r2scan_rvv10_gap_without_spin_orbit_coupling_eV": 0.79, "spin_orbit_coupling_included": true, "bare_ionisation_energy_eV": 2.51, "bare_electron_affinity_eV": 1.64}, "film": {"formula": "CuAu3", "space_group": "Pm-3m", "lattice_lengths_A": [3.999, 3.999, 3.999], "face": "(100)", "cells_in_the_ending": 1, "outer_planes_before_relaxing": "CuAu, Au₂ at 2.0 Å", "on_the_relaxed_bare_face": "each element's outermost atom lies at a depth of 0.0 Å for Au and 0.2 Å for Cu", "note": "The lattice lengths are the unstrained crystal's, and the bare levels the strained film's.", "bare_work_function_eV": 5.03}, "fit": "9 cells of CuAu₃(100) on 2 of K₃Sb(10-11), with [010] along [1-210], in 143.5 Å² and 188 atoms; the film is strained by +4.2% and −4.3% in the plane and +0.1% along its normal", "values": {"electron_barrier_eV": -0.19, "hole_barrier_eV": 1.06, "work_of_separation_J_per_m2": 1.25, "shortest_distance_across_A": 2.64, "interface_dipole_eV": 3.58}, "standard_errors": {"electron_barrier_eV": 0.2, "hole_barrier_eV": 0.2, "interface_dipole_eV": 0.2}, "definitions": {"electron_barrier_eV": "The substrate's conduction edge less the Fermi level.", "hole_barrier_eV": "The Fermi level less the substrate's valence edge.", "work_of_separation_J_per_m2": "The energy to part the interface into two relaxed slabs, with the film still strained.", "shortest_distance_across_A": "The shortest distance between an atom of the substrate and one of the film.", "interface_dipole_eV": "How far joining raises the film's levels against the substrate's, from where a common vacuum level puts them.", "standard_errors": "Rough allowances for tied endings, a field in a slab, charge in r²SCAN's bands or a semimetal's gap on the k-mesh. They aren't statistical, and leave out the method's own error."}, "search": ["the learned potential PET-MAD, with D3's dispersion, relaxed 32 placings of 2 pairs of endings, and has a work of separation of 1.28 J/m² for this one", "K₃Sb ends, before relaxing and in one cell of its face, in K, K₂ at 0.8 Å, Sb at 1.6 Å, Sb at 2.3 Å", "CuAu₃ ends, before relaxing and in one cell of its face, in CuAu, Au₂ at 2.0 Å"], "other_endings": [], "bonding": "shortest distance across 2.64 Å (Cu–Sb, the film's atom first); contacts within 1.17 times their covalent radii and 0.7 Å of both atoms' shortest: Cu–Sb 2.8 per nm² at 2.64–2.98 Å, Au–Sb 3.5 per nm² at 2.68–2.90 Å, Cu–K 7.0 per nm² at 2.97–3.49 Å, Au–K 13.2 per nm² at 3.05–3.78 Å", "structure": {"cell_A": [[-12.06, 0.0, 0.0], [-3.015, -11.9, 0.0], [0.0, 0.0, 48.0]], "symbols": "K K K Sb Sb K K K K K K Sb Sb K K K K K K Sb Sb K K K K K K Sb Sb K K K K K K Sb Sb K K K K K K Sb Sb K K K K K K Sb Sb K K K K K K Sb Sb K K K K K K Sb Sb K K K K K K Sb Sb K K K Au Au Cu Au Au Au Cu Au Au Au Cu Au Au Au Cu Au Au Au Cu Au Au Au Cu Au Au Au Cu Au Au Au Cu Au Au Au Cu Au Au Au Cu Au Au Au Cu Au Au Au Cu Au Au Au Cu Au Au Au Cu Au Au Au Cu Au Au Au Cu Au Au Au Cu Au Au Au Cu Au Au Au Cu Au Au Au Cu Au Au Au Cu Au Au Au Cu Au Au Au Cu Au Au Au Cu Au Au Au Cu Au Au Au Cu Au Au Au Cu Au", "substrate_atoms": 80, "positions_from_the_learned_potential_A": [[-9.06, -4.56, 6.98], [-6.03, -1.15, 7.19], [-6.03, -9.37, 7.33], [-9.05, -7.63, 8.41], [-9.05, -1.27, 8.91], [-9.05, -10.66, 9.96], [-6.03, -6.55, 9.69], [-9.04, -4.41, 10.73], [-6.03, -2.09, 11.24], [-6.03, -11.57, 12.15], [-9.05, -7.61, 12.16], [-6.03, -5.24, 12.94], [-9.05, -10.81, 13.72], [-6.03, -8.44, 14.5], [-9.05, -4.47, 14.5], [-6.03, -2.1, 15.28], [-6.03, -11.65, 16.07], [-9.05, -9.28, 16.85], [-6.03, -5.31, 16.85], [-9.05, -2.95, 17.63], [-6.03, -8.51, 18.41], [-9.05, -6.15, 19.19], [-6.03, -2.18, 19.19], [-6.03, -11.71, 19.97], [-9.05, -9.35, 20.76], [-6.03, -6.99, 21.54], [-9.05, -3.02, 21.54], [-6.03, -0.65, 22.32], [-9.05, -6.22, 23.1], [-6.03, -3.85, 23.88], [-6.03, -11.79, 23.89], [-9.16, -9.66, 24.62], [-6.27, -7.3, 25.04], [-8.78, -5.3, 28.28], [-5.75, -0.59, 27.16], [-6.03, -10.23, 26.89], [-5.11, -3.42, 29.1], [-9.05, -1.24, 28.49], [-9.48, -9.28, 28.53], [-4.77, -6.86, 28.43], [-3.03, -4.56, 6.98], [-12.06, -1.15, 7.19], [-12.06, -9.37, 7.33], [-3.02, -7.63, 8.41], [-3.02, -1.27, 8.91], [-3.02, -10.66, 9.96], [-12.06, -6.55, 9.69], [-3.01, -4.41, 10.73], [-12.06, -2.09, 11.24], [-12.06, -11.57, 12.15], [-3.02, -7.61, 12.16], [-12.06, -5.24, 12.94], [-3.02, -10.81, 13.72], [-12.06, -8.44, 14.5], [-3.02, -4.47, 14.5], [-12.06, -2.1, 15.28], [-12.06, -11.65, 16.07], [-3.02, -9.28, 16.85], [-12.06, -5.31, 16.85], [-3.02, -2.95, 17.63], [-12.06, -8.51, 18.41], [-3.02, -6.15, 19.19], [-12.06, -2.18, 19.19], [-12.06, -11.71, 19.97], [-3.02, -9.35, 20.76], [-12.06, -6.99, 21.54], [-3.02, -3.02, 21.54], [-12.06, -0.65, 22.32], [-3.02, -6.22, 23.1], [-12.06, -3.85, 23.88], [-12.06, -11.79, 23.89], [-2.99, -9.4, 24.68], [-11.94, -7.17, 25.02], [-2.85, -4.21, 26.55], [-12.15, -0.65, 26.42], [-12.2, -10.13, 26.69], [-12.27, -3.4, 28.86], [-2.81, -0.78, 29.76], [-2.92, -9.92, 28.8], [-12.49, -7.17, 28.63], [-12.42, -7.27, 41.01], [-14.27, -9.25, 41.02], [-12.26, -9.25, 39.08], [-2.37, -7.27, 39.04], [-12.42, -7.27, 37.05], [-14.27, -9.25, 37.05], [-12.38, -9.18, 35.04], [-2.4, -7.26, 35.02], [-12.55, -7.21, 32.98], [-14.39, -9.25, 32.83], [-12.11, -9.23, 31.35], [-2.57, -7.16, 30.9], [-12.76, -3.3, 41.01], [-2.54, -5.28, 41.02], [-12.59, -5.28, 39.08], [-2.71, -3.3, 39.04], [-12.76, -3.3, 37.05], [-2.54, -5.28, 37.05], [-12.67, -5.25, 35.0], [-2.7, -3.29, 35.01], [-12.75, -3.25, 32.85], [-2.61, -5.13, 32.92], [-12.43, -5.28, 31.12], [-2.53, -4.46, 29.9], [-4.05, -11.23, 41.01], [-2.88, -1.32, 41.02], [-0.87, -1.32, 39.08], [-6.06, -11.23, 39.04], [-4.05, -11.23, 37.05], [-2.88, -1.32, 37.05], [-0.85, -1.33, 35.05], [-6.04, -11.27, 35.0], [-3.91, -11.34, 32.06], [-2.62, -1.28, 33.02], [-11.95, -1.59, 30.77], [-6.4, -9.39, 29.41], [-4.38, -7.27, 41.01], [-6.23, -9.25, 41.02], [-4.22, -9.25, 39.08], [-6.39, -7.27, 39.04], [-4.38, -7.27, 37.05], [-6.23, -9.25, 37.05], [-4.23, -9.25, 34.98], [-6.34, -7.29, 35.09], [-4.45, -7.16, 33.1], [-6.2, -9.42, 33.04], [-4.5, -8.92, 31.21], [-6.6, -7.21, 31.06], [-4.72, -3.3, 41.01], [-6.56, -5.28, 41.02], [-4.55, -5.28, 39.08], [-6.73, -3.3, 39.04], [-4.72, -3.3, 37.05], [-6.56, -5.28, 37.05], [-4.54, -5.23, 35.03], [-6.67, -3.32, 35.07], [-4.66, -3.12, 32.88], [-6.51, -5.2, 33.04], [-4.7, -5.19, 31.14], [-7.35, -3.49, 30.61], [-8.07, -11.23, 41.01], [-6.9, -1.32, 41.02], [-4.89, -1.32, 39.08], [-10.08, -11.23, 39.04], [-8.07, -11.23, 37.05], [-6.9, -1.32, 37.05], [-4.8, -1.33, 35.0], [-9.93, -11.25, 35.09], [-7.77, -11.55, 32.36], [-6.8, -1.32, 33.17], [-5.78, -1.47, 30.77], [-10.27, -11.18, 31.03], [-8.4, -7.27, 41.01], [-10.25, -9.25, 41.02], [-8.24, -9.25, 39.08], [-10.41, -7.27, 39.04], [-8.4, -7.27, 37.05], [-10.25, -9.25, 37.05], [-8.14, -9.3, 35.06], [-10.5, -7.26, 35.08], [-8.39, -7.27, 33.29], [-10.19, -9.28, 33.19], [-8.31, -9.21, 31.36], [-10.36, -7.34, 31.03], [-8.74, -3.3, 41.01], [-10.58, -5.28, 41.02], [-8.57, -5.28, 39.08], [-10.75, -3.3, 39.04], [-8.74, -3.3, 37.05], [-10.58, -5.28, 37.05], [-8.58, -5.27, 35.11], [-10.79, -3.3, 35.08], [-8.72, -3.35, 33.16], [-10.67, -5.26, 33.11], [-8.61, -5.54, 31.41], [-10.26, -3.62, 30.72], [-12.09, -11.23, 41.01], [-10.92, -1.32, 41.02], [-8.91, -1.32, 39.08], [-14.1, -11.23, 39.04], [-12.09, -11.23, 37.05], [-10.92, -1.32, 37.05], [-8.87, -1.36, 35.11], [-14.31, -11.12, 34.98], [-12.07, -11.23, 33.38], [-10.92, -1.3, 33.15], [-8.77, -1.42, 31.45], [-13.38, -11.4, 30.92]], "relaxed_positions_A": [[-9.06, -4.56, 6.98], [-6.03, -1.15, 7.19], [-6.03, -9.37, 7.33], [-9.05, -7.63, 8.41], [-9.05, -1.27, 8.91], [-9.05, -10.66, 9.96], [-6.03, -6.55, 9.69], [-9.04, -4.41, 10.73], [-6.03, -2.09, 11.24], [-6.03, -11.57, 12.15], [-9.05, -7.61, 12.16], [-6.03, -5.24, 12.94], [-9.05, -10.81, 13.72], [-6.03, -8.44, 14.5], [-9.05, -4.47, 14.5], [-6.03, -2.1, 15.28], [-6.03, -11.65, 16.07], [-9.05, -9.28, 16.85], [-6.03, -5.31, 16.85], [-9.05, -2.95, 17.63], [-6.03, -8.51, 18.41], [-9.05, -6.15, 19.19], [-6.03, -2.18, 19.19], [-6.03, -11.71, 19.97], [-9.05, -9.35, 20.76], [-6.03, -6.99, 21.54], [-9.05, -3.02, 21.54], [-6.03, -0.65, 22.32], [-9.05, -6.22, 23.1], [-6.03, -3.85, 23.88], [-6.03, -11.79, 23.89], [-9.15, -9.65, 24.65], [-6.25, -7.23, 25.1], [-8.75, -5.33, 28.35], [-5.78, -0.54, 27.28], [-6.04, -10.21, 26.91], [-5.12, -3.44, 29.11], [-9.08, -1.22, 28.53], [-9.5, -9.28, 28.58], [-4.72, -6.85, 28.43], [-3.03, -4.56, 6.98], [-12.06, -1.15, 7.19], [-12.06, -9.37, 7.33], [-3.02, -7.63, 8.41], [-3.02, -1.27, 8.91], [-3.02, -10.66, 9.96], [-12.06, -6.55, 9.69], [-3.01, -4.41, 10.73], [-12.06, -2.09, 11.24], [-12.06, -11.57, 12.15], [-3.02, -7.61, 12.16], [-12.06, -5.24, 12.94], [-3.02, -10.81, 13.72], [-12.06, -8.44, 14.5], [-3.02, -4.47, 14.5], [-12.06, -2.1, 15.28], [-12.06, -11.65, 16.07], [-3.02, -9.28, 16.85], [-12.06, -5.31, 16.85], [-3.02, -2.95, 17.63], [-12.06, -8.51, 18.41], [-3.02, -6.15, 19.19], [-12.06, -2.18, 19.19], [-12.06, -11.71, 19.97], [-3.02, -9.35, 20.76], [-12.06, -6.99, 21.54], [-3.02, -3.02, 21.54], [-12.06, -0.65, 22.32], [-3.02, -6.22, 23.1], [-12.06, -3.85, 23.88], [-12.06, -11.79, 23.89], [-3.0, -9.39, 24.69], [-11.96, -7.14, 25.04], [-2.84, -4.04, 26.58], [-12.15, -0.64, 26.44], [-12.2, -10.1, 26.66], [-12.27, -3.37, 28.9], [-2.82, -0.79, 29.76], [-2.91, -9.95, 28.84], [-12.49, -7.11, 28.64], [-12.42, -7.28, 41.01], [-14.26, -9.26, 41.02], [-12.25, -9.26, 39.07], [-2.37, -7.28, 39.03], [-12.42, -7.28, 37.04], [-14.26, -9.26, 37.04], [-12.39, -9.16, 35.02], [-2.39, -7.28, 35.02], [-12.55, -7.24, 32.98], [-14.4, -9.27, 32.79], [-12.09, -9.27, 31.35], [-2.58, -7.14, 30.95], [-12.75, -3.31, 41.01], [-2.53, -5.29, 41.02], [-12.58, -5.29, 39.07], [-2.7, -3.31, 39.03], [-12.75, -3.31, 37.04], [-2.53, -5.29, 37.04], [-12.67, -5.27, 35.0], [-2.69, -3.29, 35.02], [-12.74, -3.25, 32.87], [-2.62, -5.13, 32.96], [-12.45, -5.29, 31.16], [-2.54, -4.52, 29.88], [-4.04, -11.24, 41.01], [-2.87, -1.33, 41.02], [-0.86, -1.33, 39.07], [-6.05, -11.24, 39.03], [-4.04, -11.24, 37.04], [-2.87, -1.32, 37.04], [-0.84, -1.32, 35.1], [-6.03, -11.27, 35.02], [-3.96, -11.34, 32.04], [-2.61, -1.29, 33.07], [-11.97, -1.6, 30.83], [-6.39, -9.35, 29.42], [-4.38, -7.28, 41.01], [-6.22, -9.26, 41.02], [-4.21, -9.26, 39.07], [-6.39, -7.28, 39.03], [-4.38, -7.28, 37.04], [-6.22, -9.26, 37.04], [-4.23, -9.24, 34.99], [-6.34, -7.3, 35.1], [-4.44, -7.19, 33.13], [-6.2, -9.42, 33.07], [-4.51, -8.92, 31.21], [-6.58, -7.21, 31.08], [-4.71, -3.31, 41.01], [-6.55, -5.29, 41.02], [-4.54, -5.29, 39.07], [-6.72, -3.31, 39.03], [-4.71, -3.31, 37.04], [-6.55, -5.29, 37.04], [-4.53, -5.25, 35.06], [-6.64, -3.33, 35.06], [-4.65, -3.12, 32.87], [-6.48, -5.21, 33.06], [-4.67, -5.21, 31.15], [-7.36, -3.49, 30.64], [-8.06, -11.24, 41.01], [-6.89, -1.33, 41.02], [-4.88, -1.33, 39.07], [-10.07, -11.24, 39.03], [-8.06, -11.24, 37.04], [-6.89, -1.32, 37.04], [-4.79, -1.33, 35.01], [-9.93, -11.26, 35.11], [-7.74, -11.56, 32.34], [-6.78, -1.32, 33.18], [-5.76, -1.5, 30.81], [-10.26, -11.22, 31.08], [-8.4, -7.28, 41.01], [-10.24, -9.26, 41.02], [-8.23, -9.26, 39.07], [-10.41, -7.28, 39.03], [-8.4, -7.28, 37.04], [-10.24, -9.26, 37.04], [-8.13, -9.32, 35.06], [-10.49, -7.26, 35.08], [-8.37, -7.28, 33.31], [-10.17, -9.29, 33.21], [-8.3, -9.2, 31.36], [-10.38, -7.33, 31.1], [-8.73, -3.31, 41.01], [-10.57, -5.29, 41.02], [-8.56, -5.29, 39.07], [-10.74, -3.31, 39.03], [-8.73, -3.31, 37.04], [-10.57, -5.29, 37.04], [-8.57, -5.28, 35.12], [-10.78, -3.31, 35.08], [-8.71, -3.37, 33.17], [-10.69, -5.27, 33.13], [-8.6, -5.54, 31.45], [-10.25, -3.61, 30.76], [-12.08, -11.24, 41.01], [-10.91, -1.33, 41.02], [-8.9, -1.33, 39.07], [-14.09, -11.24, 39.03], [-12.08, -11.24, 37.04], [-10.91, -1.32, 37.04], [-8.86, -1.37, 35.11], [-14.31, -11.09, 34.98], [-12.05, -11.22, 33.4], [-10.93, -1.29, 33.2], [-8.79, -1.44, 31.48], [-13.4, -11.42, 31.0]], "largest_force_eV_per_A": 0.03}, "notes_on_the_results": {"warnings": ["The Fermi level has reached r²SCAN's own conduction band, whose carriers hold it back, so the barriers are less sure. The edges are read just behind the relaxed atoms.", "A negative barrier's size isn't reliable, since the edges were corrected after the charge had settled, and the k-mesh misses the band's extremum. It means that there is little or no barrier, and that the other is about the gap.", "The joined cell has rearranged, moving an atom of K in K₃Sb by 2.2 Å and an atom of Au in CuAu₃ by 2.5 Å, and another search could end elsewhere.", "The crystals have begun to react or mix, and the values include that. These atoms have lost at least half of their shortest bonds to their own crystal, and are bonded to the other: 1 Au of CuAu₃ (from Cu to Sb) and 1 Au of CuAu₃ (from Au to Sb).", "Alone, the slab of CuAu₃ has rearranged, moving an atom of Au by 1.6 Å. Its bare levels are that slab's, and the work is measured against it."]}, "run_times": ["structure search with the learned potential PET-MAD and D3 (188 atoms): 392 s on 16 vCPUs (Intel Xeon).", "r²SCAN+rVV10 potentials and edges of a bulk crystal in our DFT code (8 atoms): 6 s on 16 vCPUs (AMD EPYC).", "HSE06 band edges of a bulk crystal in our DFT code (8 atoms): 23 s on 16 vCPUs (Intel Xeon).", "r²SCAN+rVV10 relaxation of a slab in our DFT code, 3 runs (80 to 188 atoms): 55 to 1,099 s each on 16 vCPUs (AMD EPYC).", "r²SCAN+rVV10 single point of a slab in our DFT code (188 atoms): 770 s on 60 vCPUs (Intel Xeon).", "r²SCAN+rVV10 single point of a slab in our DFT code, 2 runs (80 to 108 atoms): 164 to 326 s each on 16 vCPUs (AMD EPYC)."]}